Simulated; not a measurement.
{"series": "added HCl, on a rearranged form of α-cristobalite SiO₂(101) with NH₂", "what_changes": "the coverage", "about": "These values are gathered from the members' own records, and the series may have further members that aren't given here. A pair of members is compared in the methods that have both. The methods disagree on it if two put it in opposite orders, each by more than any stated margin, and it's otherwise too close to tell if one is within that margin. Signs are counted likewise. A percentage is null where the mean size is within the margin. Agreement between methods doesn't show that they're right.", "quantities": [{"quantity": "the mean energy of HCl(g) → HCl(surface, split or whole), in eV", "methods_and_checks": ["r²SCAN+rVV10, on the lowest structures that a search on learned potentials and DFT's relaxations found. A mean or a change counts from the starting surface. RPBE, rev-vdW-DF2 and HSE06 are single points on the r²SCAN+rVV10 structures and lattice, and of those only rev-vdW-DF2 has dispersion. The cell keeps the untreated lattice, so a modified layer can be strained. Energies have no zero-point, thermal or spin–orbit terms, and none is a barrier. These values haven't been checked against measurements. The starting surface is a rearranged form, which a search with nothing added found below the surface as it was first made."], "members": [{"member": "0.6 per nm², or 1/4 for each (1×1) cell of the unreconstructed face", "note": "The added atoms lie on the surface, and break none of its back bonds. Still whole: 0 of the 1 HCl. Formed, and still on the surface: 1 NH₃ (1 bonded to an atom of the surface).", "r²SCAN+rVV10": -0.7, "RPBE": -0.36, "rev-vdW-DF2": -0.63, "HSE06": -0.54}, {"member": "1.2 per nm², or 1/2 for each (1×1) cell of the unreconstructed face", "note": "The added atoms lie on the surface, and break none of its back bonds. Still whole: 0 of the 2 HCl. Formed, and still on the surface: 1 NH₄⁺.", "r²SCAN+rVV10": -0.94, "RPBE": -0.54, "rev-vdW-DF2": -0.86, "HSE06": -0.72}, {"member": "2.5 per nm², or 1 for each (1×1) cell of the unreconstructed face", "note": "The added atoms lie on the surface, and break none of its back bonds. Still whole: 0 of the 4 HCl. Formed, and still on the surface: 2 NH₄⁺.", "r²SCAN+rVV10": -1.02, "RPBE": -0.72, "rev-vdW-DF2": -0.96, "HSE06": -0.87}, {"member": "3.7 per nm², or 3/2 for each (1×1) cell of the unreconstructed face", "note": "The added atoms lie on the surface, and break none of its back bonds. Still whole: 0 of the 6 HCl. Formed, and still on the surface: 2 NH₃ (2 bonded to an atom of the surface) and 2 NH₄⁺.", "r²SCAN+rVV10": -1.04, "RPBE": -0.67, "rev-vdW-DF2": -0.97, "HSE06": -0.85}, {"member": "4.9 per nm², or 2 for each (1×1) cell of the unreconstructed face", "note": "The added atoms lie on the surface, and break none of its back bonds. Still whole: 0 of the 8 HCl. Formed, and still on the surface: 4 NH₄⁺.", "r²SCAN+rVV10": -1.05, "RPBE": -0.74, "rev-vdW-DF2": -0.98, "HSE06": -0.9}], "agreement": {"margin": 0.03, "all methods": {"on_each_member's_sign": {"agree": 5, "disagree": 0}, "on_each_pair's_order": {"agree": 7, "disagree": 0, "too_close_to_tell": 3}}, "RPBE against r²SCAN+rVV10": {"on_each_member's_sign": {"agree": 5, "disagree": 0}, "on_each_pair's_order": {"agree": 7, "disagree": 0, "too_close_to_tell": 3}, "mean_difference": 0.344, "mean_absolute_difference_as_percent_of_the_mean_size": 36.2, "mean_absolute_difference_in_changes_between_members_as_percent_of_their_mean_size": 32.5}, "rev-vdW-DF2 against r²SCAN+rVV10": {"on_each_member's_sign": {"agree": 5, "disagree": 0}, "on_each_pair's_order": {"agree": 7, "disagree": 0, "too_close_to_tell": 3}, "mean_difference": 0.07, "mean_absolute_difference_as_percent_of_the_mean_size": 7.4, "mean_absolute_difference_in_changes_between_members_as_percent_of_their_mean_size": 5.0}, "HSE06 against r²SCAN+rVV10": {"on_each_member's_sign": {"agree": 5, "disagree": 0}, "on_each_pair's_order": {"agree": 7, "disagree": 0, "too_close_to_tell": 3}, "mean_difference": 0.174, "mean_absolute_difference_as_percent_of_the_mean_size": 18.3, "mean_absolute_difference_in_changes_between_members_as_percent_of_their_mean_size": 22.5}}}, {"quantity": "the rise of the vacuum level over the slab's inside, in eV", "methods_and_checks": ["r²SCAN+rVV10, on the lowest structures that a search on learned potentials and DFT's relaxations found. A mean or a change counts from the starting surface. RPBE, rev-vdW-DF2 and HSE06 are single points on the r²SCAN+rVV10 structures and lattice, and of those only rev-vdW-DF2 has dispersion. The cell keeps the untreated lattice, so a modified layer can be strained. Energies have no zero-point, thermal or spin–orbit terms, and none is a barrier. These values haven't been checked against measurements. The starting surface is a rearranged form, which a search with nothing added found below the surface as it was first made."], "members": [{"member": "0.6 per nm², or 1/4 for each (1×1) cell of the unreconstructed face", "r²SCAN+rVV10": 1.0, "RPBE": 1.0, "rev-vdW-DF2": 0.99, "HSE06": 1.02}, {"member": "1.2 per nm², or 1/2 for each (1×1) cell of the unreconstructed face", "r²SCAN+rVV10": 1.09, "RPBE": 1.08, "rev-vdW-DF2": 1.07, "HSE06": 1.1}, {"member": "2.5 per nm², or 1 for each (1×1) cell of the unreconstructed face", "r²SCAN+rVV10": 0.83, "RPBE": 0.83, "rev-vdW-DF2": 0.81, "HSE06": 0.84}, {"member": "3.7 per nm², or 3/2 for each (1×1) cell of the unreconstructed face", "r²SCAN+rVV10": 1.77, "RPBE": 1.76, "rev-vdW-DF2": 1.73, "HSE06": 1.8}, {"member": "4.9 per nm², or 2 for each (1×1) cell of the unreconstructed face", "r²SCAN+rVV10": 1.51, "RPBE": 1.49, "rev-vdW-DF2": 1.47, "HSE06": 1.52}], "agreement": {"margin": 0.03, "all methods": {"on_each_member's_sign": {"agree": 5, "disagree": 0}, "on_each_pair's_order": {"agree": 10, "disagree": 0}}, "RPBE against r²SCAN+rVV10": {"on_each_member's_sign": {"agree": 5, "disagree": 0}, "on_each_pair's_order": {"agree": 10, "disagree": 0}, "mean_difference": -0.008, "mean_absolute_difference_as_percent_of_the_mean_size": 0.6, "mean_absolute_difference_in_changes_between_members_as_percent_of_their_mean_size": 2.1}, "rev-vdW-DF2 against r²SCAN+rVV10": {"on_each_member's_sign": {"agree": 5, "disagree": 0}, "on_each_pair's_order": {"agree": 10, "disagree": 0}, "mean_difference": -0.026, "mean_absolute_difference_as_percent_of_the_mean_size": 2.1, "mean_absolute_difference_in_changes_between_members_as_percent_of_their_mean_size": 3.3}, "HSE06 against r²SCAN+rVV10": {"on_each_member's_sign": {"agree": 5, "disagree": 0}, "on_each_pair's_order": {"agree": 10, "disagree": 0}, "mean_difference": 0.016, "mean_absolute_difference_as_percent_of_the_mean_size": 1.3, "mean_absolute_difference_in_changes_between_members_as_percent_of_their_mean_size": 2.1}}}, {"quantity": "the energy to take off H₂O(g), in eV", "methods_and_checks": ["r²SCAN+rVV10. Each value is one local removal from the lowest structure that a search found, with ligands from within 5 Å. What stays behind was only relaxed, so a value is an upper bound, and can jump by several eV between members with the atom that was within reach and how well its hole heals. All the methods share those structures, so their agreement doesn't make such a jump a trend in etching. None has been checked against a measurement. RPBE, rev-vdW-DF2 and HSE06 are single points on the r²SCAN+rVV10 structures and lattice, and of those only rev-vdW-DF2 has dispersion. The cell keeps the untreated lattice, so a modified layer can be strained. Energies have no zero-point, thermal or spin–orbit terms, and none is a barrier."], "members": [{"member": "0.6 per nm², or 1/4 for each (1×1) cell of the unreconstructed face", "note": "Bonds cut: 2 N–H and 2 Si–O. It had none of its 2 ligands, and took 2 from other atoms.", "r²SCAN+rVV10": 4.48, "RPBE": 3.88, "rev-vdW-DF2": 4.18, "HSE06": 4.31}, {"member": "1.2 per nm², or 1/2 for each (1×1) cell of the unreconstructed face", "note": "Bonds cut: 2 Si–O and 2 N–H. It had none of its 2 ligands, and took 2 from other atoms.", "r²SCAN+rVV10": 4.16, "RPBE": 3.54, "rev-vdW-DF2": 3.88, "HSE06": 3.98}, {"member": "2.5 per nm², or 1 for each (1×1) cell of the unreconstructed face", "note": "Bonds cut: 2 Si–O and 2 N–H. It had none of its 2 ligands, and took 2 from other atoms.", "r²SCAN+rVV10": 2.35, "RPBE": 2.14, "rev-vdW-DF2": 2.25, "HSE06": 2.3}, {"member": "3.7 per nm², or 3/2 for each (1×1) cell of the unreconstructed face", "note": "Bonds cut: 2 Si–O and 2 N–H. It had none of its 2 ligands, and took 2 from other atoms.", "r²SCAN+rVV10": 4.48, "RPBE": 3.81, "rev-vdW-DF2": 4.2, "HSE06": 4.27}, {"member": "4.9 per nm², or 2 for each (1×1) cell of the unreconstructed face", "note": "Bonds cut: 2 Si–O and 2 N–H. It had none of its 2 ligands, and took 2 from other atoms.", "r²SCAN+rVV10": 2.64, "RPBE": 2.22, "rev-vdW-DF2": 2.52, "HSE06": 2.53}], "agreement": {"margin": 0.03, "all methods": {"on_each_member's_sign": {"agree": 5, "disagree": 0}, "on_each_pair's_order": {"agree": 9, "disagree": 0, "too_close_to_tell": 1}}, "RPBE against r²SCAN+rVV10": {"on_each_member's_sign": {"agree": 5, "disagree": 0}, "on_each_pair's_order": {"agree": 9, "disagree": 0, "too_close_to_tell": 1}, "mean_difference": -0.504, "mean_absolute_difference_as_percent_of_the_mean_size": 13.9, "mean_absolute_difference_in_changes_between_members_as_percent_of_their_mean_size": 18.4}, "rev-vdW-DF2 against r²SCAN+rVV10": {"on_each_member's_sign": {"agree": 5, "disagree": 0}, "on_each_pair's_order": {"agree": 9, "disagree": 0, "too_close_to_tell": 1}, "mean_difference": -0.216, "mean_absolute_difference_as_percent_of_the_mean_size": 6.0, "mean_absolute_difference_in_changes_between_members_as_percent_of_their_mean_size": 9.2}, "HSE06 against r²SCAN+rVV10": {"on_each_member's_sign": {"agree": 5, "disagree": 0}, "on_each_pair's_order": {"agree": 9, "disagree": 0, "too_close_to_tell": 1}, "mean_difference": -0.144, "mean_absolute_difference_as_percent_of_the_mean_size": 4.0, "mean_absolute_difference_in_changes_between_members_as_percent_of_their_mean_size": 6.4}}}, {"quantity": "the energy to take off SiCl₄(g), in eV", "methods_and_checks": ["r²SCAN+rVV10. Each value is one local removal from the lowest structure that a search found, with ligands from within 5 Å. What stays behind was only relaxed, so a value is an upper bound, and can jump by several eV between members with the atom that was within reach and how well its hole heals. All the methods share those structures, so their agreement doesn't make such a jump a trend in etching. None has been checked against a measurement. RPBE, rev-vdW-DF2 and HSE06 are single points on the r²SCAN+rVV10 structures and lattice, and of those only rev-vdW-DF2 has dispersion. The cell keeps the untreated lattice, so a modified layer can be strained. Energies have no zero-point, thermal or spin–orbit terms, and none is a barrier."], "members": [{"member": "3.7 per nm², or 3/2 for each (1×1) cell of the unreconstructed face", "note": "Bonds cut: 3 Si–O, 1 Si–N and 2 Si–Cl. It had none of its 4 ligands, and took 4 from other atoms.", "r²SCAN+rVV10": 5.89, "RPBE": 4.19, "rev-vdW-DF2": 5.51, "HSE06": 5.02}, {"member": "4.9 per nm², or 2 for each (1×1) cell of the unreconstructed face", "note": "Bonds cut: 3 Si–O, 1 Si–N and 1 Si–Cl. It had none of its 4 ligands, and took 4 from other atoms. With the rest in its lowest known form it would be 6.91 eV in r²SCAN+rVV10.", "r²SCAN+rVV10": 7.01, "RPBE": 6.43, "rev-vdW-DF2": 6.64, "HSE06": 6.99}], "agreement": {"margin": 0.03, "all methods": {"on_each_member's_sign": {"agree": 2, "disagree": 0}, "on_each_pair's_order": {"agree": 1, "disagree": 0}}, "RPBE against r²SCAN+rVV10": {"on_each_member's_sign": {"agree": 2, "disagree": 0}, "on_each_pair's_order": {"agree": 1, "disagree": 0}, "mean_difference": -1.14, "mean_absolute_difference_as_percent_of_the_mean_size": 17.7, "mean_absolute_difference_in_changes_between_members_as_percent_of_their_mean_size": 100.0}, "rev-vdW-DF2 against r²SCAN+rVV10": {"on_each_member's_sign": {"agree": 2, "disagree": 0}, "on_each_pair's_order": {"agree": 1, "disagree": 0}, "mean_difference": -0.375, "mean_absolute_difference_as_percent_of_the_mean_size": 5.8, "mean_absolute_difference_in_changes_between_members_as_percent_of_their_mean_size": 0.9}, "HSE06 against r²SCAN+rVV10": {"on_each_member's_sign": {"agree": 2, "disagree": 0}, "on_each_pair's_order": {"agree": 1, "disagree": 0}, "mean_difference": -0.445, "mean_absolute_difference_as_percent_of_the_mean_size": 6.9, "mean_absolute_difference_in_changes_between_members_as_percent_of_their_mean_size": 75.9}}}]}